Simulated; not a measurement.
{"property": "how strain changes a point defect's energies", "host": "diamond", "formula": "C", "defect": "Sc on a site of C", "symbol": "Sc_C", "method": "Plane-wave PAW DFT, in a supercell of 256 sites with one k-point away from Γ, Gaussian smearing of 0.01 eV and no symmetry, at 0 K and without vibrations, dispersion or spin–orbit coupling. Each charge starts from its own lowest site, structure and spin, which a search of many sites, rebonded shapes and random moves had found in r²SCAN and HSE06, without strain. Other low shapes or spins were tried again here, and any that came lower was taken. HSE06 relaxed the atoms to 0.005 eV/Å without strain, and to 0.01 at each strain of the series. DD-r²SCAN and r²SCAN each moved the atoms again, without strain. Each method has its own lattice and elastic constants, and its cutoff's middle is 390 eV in HSE06, 450 eV in DD-r²SCAN and 450 eV in r²SCAN. DD-r²SCAN is a dielectric-dependent global hybrid on r²SCAN, whose 17.3% of exact exchange is the inverse of r²SCAN's optical permittivity. G₀W₀ gives only the slope of the host's gap, on r²SCAN's orbitals and lattice and among 6×6×6 k-points. Each relaxed cell was searched for lower electronic states, with an open shell's net spin held. A strained one starts from the unstrained structure and magnetic order, so another form may come lower under strain. Dipoles come from the stress less the perfect supercell's, averaged over the defect's own symmetry. Charged formation energies have Kumagai and Oba's correction, with r²SCAN's static permittivity and its slope in the strain. Their dipoles take the band edge's own slope, in place of the program's estimated offset.", "known_error": "Against measurements, and as a share of their mean size, HSE06 missed the volumes of 12 dopants in Si, Ge, GaAs and diamond by 20% on average, the pressure shifts of 16 levels in Si, Ge, GaAs and InP by 19%, and the traceless dipoles of 6 defects in Si and diamond by 26%, with every clear sign right. Most of those levels' shifts are largely the band's own. No other host was checked, and so no oxide or nitride.", "definitions": "Strain and stress are positive in tension. The conventional cell's a lies along x and its b in the plane of x and y, and tensors are listed as xx, yy, zz, yz, xz and xy. The elastic dipole is minus the formation energy's slope in the strain, with the atoms' chemical potentials fixed. The relaxation volume is that energy's slope in the pressure, where 1 Å³ is 6.24 meV/GPa. It's the crystal's change of volume at a fixed number of sites. An atom's listed neighbours are only its nearest, and may leave out bonds that are over about a tenth longer. A charged defect's values depend on where its electrons go, and have the Fermi level tied to the valence band's top unless they name the conduction band. Where a strain splits either edge, dipoles and slopes take its mean, while the series takes the highest valence state and the lowest conduction one. Under biaxial strain the crystal is a film on the named plane with a free face, and under uniaxial stress a bar along the named direction with free sides, both by linear elasticity. Slopes are for the printed orientation under each equivalent plane or direction. The series takes at each sign the one that lowers the energy most, as if the defect could turn. Each charge is oriented and turned by itself, so the difference of two charges' printed slopes needn't be a level's.", "notes": ["At the charge +1: Another spin lay close in the search, so the spin is uncertain."], "host_crystal": {"space_group": "Fd-3m", "a_b_c_Å": {"HSE06": [3.545, 3.545, 3.545], "DD-r²SCAN": [3.546, 3.546, 3.546], "r²SCAN": [3.56, 3.56, 3.56]}, "volume_per_atom_Å3": {"HSE06": 5.57, "DD-r²SCAN": 5.57, "r²SCAN": 5.64}, "bulk_modulus_GPa": {"HSE06": 471, "DD-r²SCAN": 471, "r²SCAN": 451}, "elastic_constants_in_HSE06_GPa": {"C11": 1138, "C12": 137, "C44": 609}, "band_gap_eV": {"HSE06": 5.33, "DD-r²SCAN": 5.62, "r²SCAN": 4.36}, "gap_under_pressure_meV_per_GPa": {"HSE06": 5.3, "DD-r²SCAN": 5.4, "r²SCAN": 5.1, "G₀W₀": 6.2}, "dipole_to_add_per_unit_charge_for_the_conduction_band_in_HSE06_eV": [2.5, 2.5, 2.5, 0.0, 0.0, 0.0]}, "states": [{"charge": 1, "net_spin_μB": 0, "structure_in_HSE06": {"point_group_within_0.04_Å": "mm2", "in_words": "One Sc has 4 C at 1.86 to 1.97 Å, 4 C at 2.32 Å and 6 C at 2.56 to 2.64 Å, and lies 0.38 Å from a site of C, which in the perfect crystal has 4 neighbours at a mean 1.53 Å. The host's other largest moves are C by 0.51 Å and C by 0.51 Å. The largest moments, in μB, are -0.32 on C and 0.32 on C.", "nearest_atoms_Å": ["Sc 0.00 0.00 0.00", "C -0.74 1.21 -1.21", "C -0.74 -1.21 1.21", "C 1.39 -0.98 -0.98", "C 1.39 0.98 0.98", "C -1.43 -0.03 1.83", "C -1.43 0.03 -1.83", "C -1.43 -1.83 0.03", "C -1.43 1.83 -0.03", "C 0.40 -1.79 -1.79", "C 0.40 1.79 1.79", "C -2.29 -0.87 -0.87", "C -2.29 0.88 0.88", "C 0.39 1.84 -1.84", "C 0.39 -1.84 1.84"]}, "Bader_charges_and_volumes_in_HSE06": "Sc +1.53 e and 7.4 Å³", "elastic_dipole_eV": {"HSE06": [33.2, 39.0, 39.0, -13.6, 0.0, 0.0], "DD-r²SCAN": [35.1, 39.3, 39.3, -12.4, 1.4, 1.4], "r²SCAN": [31.8, 38.6, 38.6, -14.5, 0.0, 0.0]}, "relaxation_volume_Å3": {"HSE06": 12.6, "DD-r²SCAN": 12.9, "r²SCAN": 12.9}, "relaxation_volume_with_the_Fermi_level_at_the_conduction_band_Å3": {"HSE06": 13.5, "DD-r²SCAN": 13.8, "r²SCAN": 13.7}, "slopes_of_the_formation_energy": {"meV_per_%_of_biaxial_strain": {"(0 0 1), (0 1 0)": {"HSE06": -628, "DD-r²SCAN": -657, "r²SCAN": -621}, "(1 0 0)": {"HSE06": -700, "DD-r²SCAN": -707, "r²SCAN": -704}}, "meV_per_%_of_strain_under_uniaxial_stress": {"[1 1 0], [1 -1 0], [1 0 -1], [1 0 1]": {"HSE06": -311, "DD-r²SCAN": -325, "r²SCAN": -306}, "[0 1 1]": {"HSE06": -209, "DD-r²SCAN": -225, "r²SCAN": -200}, "[0 1 -1]": {"HSE06": -484, "DD-r²SCAN": -476, "r²SCAN": -495}}}}, {"charge": 0, "net_spin_μB": 1, "structure_in_HSE06": {"point_group_within_0.04_Å": "m", "in_words": "One Sc has 4 C at 1.85 to 2.00 Å and 8 C at 2.29 to 2.64 Å, and lies 0.35 Å from a site of C, which in the perfect crystal has 4 neighbours at a mean 1.53 Å. The host's other largest moves are C by 0.47 Å and C by 0.47 Å. The largest moments, in μB, are 0.23 on C, 0.23 on C and 0.14 on Sc.", "nearest_atoms_Å": ["Sc 0.00 0.00 0.00", "C -1.07 0.78 -1.29", "C 1.29 0.78 1.07", "C -0.92 -1.40 0.92", "C 1.07 -1.31 -1.07", "C 0.14 1.49 1.74", "C -1.74 1.49 -0.14", "C -1.70 -0.36 1.70", "C 0.07 1.48 -1.93", "C 1.93 1.48 -0.07", "C -0.78 2.34 0.78", "C -1.75 -0.32 -1.95", "C 1.95 -0.32 1.75"]}, "Bader_charges_and_volumes_in_HSE06": "Sc +1.50 e and 7.4 Å³", "elastic_dipole_eV": {"HSE06": [39.5, 34.1, 39.5, -3.1, 13.5, 3.1], "DD-r²SCAN": [40.0, 34.4, 40.0, -3.0, 13.8, 3.0], "r²SCAN": [38.7, 33.7, 38.7, -3.2, 13.2, 3.2]}, "relaxation_volume_Å3": {"HSE06": 12.8, "DD-r²SCAN": 13.0, "r²SCAN": 13.2}, "slopes_of_the_formation_energy": {"meV_per_%_of_biaxial_strain": {"(0 0 1), (1 0 0)": {"HSE06": -641, "DD-r²SCAN": -655, "r²SCAN": -642}, "(0 1 0)": {"HSE06": -707, "DD-r²SCAN": -723, "r²SCAN": -702}}, "meV_per_%_of_strain_under_uniaxial_stress": {"[1 1 0], [0 1 -1]": {"HSE06": -349, "DD-r²SCAN": -354, "r²SCAN": -349}, "[1 -1 0], [0 1 1]": {"HSE06": -286, "DD-r²SCAN": -295, "r²SCAN": -284}, "[1 0 -1]": {"HSE06": -214, "DD-r²SCAN": -218, "r²SCAN": -213}, "[1 0 1]": {"HSE06": -486, "DD-r²SCAN": -498, "r²SCAN": -480}}}}, {"charge": -1, "net_spin_μB": 0, "structure_in_HSE06": {"point_group_within_0.04_Å": "-43m", "in_words": "One Sc has 4 C at 1.89 Å and 12 C at 2.57 Å, and lies on a site of C, which in the perfect crystal has 4 neighbours at a mean 1.53 Å. The host's other largest moves are C by 0.36 Å, C by 0.36 Å, C by 0.36 Å and C by 0.36 Å.", "nearest_atoms_Å": ["Sc 0.00 0.00 0.00", "C 1.09 -1.09 -1.09", "C -1.09 1.09 -1.09", "C -1.09 -1.09 1.09", "C 1.09 1.09 1.09", "C -1.81 -0.03 1.81", "C 0.03 1.81 1.81", "C 0.03 -1.81 -1.81", "C 1.81 -0.03 -1.81", "C -0.03 1.81 -1.81", "C -1.81 0.03 -1.81", "C 1.81 -1.81 -0.03", "C -1.81 -1.81 0.03", "C -0.03 -1.81 1.82", "C 1.81 1.81 0.03", "C 1.81 0.03 1.82", "C -1.81 1.81 -0.03"]}, "Bader_charges_and_volumes_in_HSE06": "Sc +1.51 e and 7.5 Å³", "elastic_dipole_eV": {"HSE06": [40.0, 40.0, 40.0, 0.0, 0.0, 0.0], "DD-r²SCAN": [40.3, 40.3, 40.3, 0.0, 0.0, 0.0], "r²SCAN": [38.9, 38.9, 38.9, 0.0, 0.0, 0.0]}, "relaxation_volume_Å3": {"HSE06": 13.6, "DD-r²SCAN": 13.7, "r²SCAN": 13.8}, "relaxation_volume_with_the_Fermi_level_at_the_conduction_band_Å3": {"HSE06": 12.8, "DD-r²SCAN": 12.8, "r²SCAN": 13.0}, "slopes_of_the_formation_energy": {"meV_per_%_of_biaxial_strain": {"(0 0 1), (0 1 0), (1 0 0)": {"HSE06": -703, "DD-r²SCAN": -717, "r²SCAN": -695}}, "meV_per_%_of_strain_under_uniaxial_stress": {"[1 1 0], [1 -1 0], [1 0 -1], [0 1 1], [1 0 1], [0 1 -1]": {"HSE06": -348, "DD-r²SCAN": -355, "r²SCAN": -343}}}}], "levels": [{"transition": "(+1/0)", "above_the_valence_band_eV": {"HSE06": 0.78, "DD-r²SCAN": 0.97, "r²SCAN": 0.35}, "growth_of_its_distance_from_the_valence_band_meV_per_GPa": {"HSE06": 1, "DD-r²SCAN": 1, "r²SCAN": 2}, "growth_of_its_distance_from_the_conduction_band_meV_per_GPa": {"HSE06": 4, "DD-r²SCAN": 5, "r²SCAN": 4}}, {"transition": "(0/-1)", "above_the_valence_band_eV": {"HSE06": 2.05, "DD-r²SCAN": 2.19, "r²SCAN": 1.61}, "growth_of_its_distance_from_the_valence_band_meV_per_GPa": {"HSE06": 5, "DD-r²SCAN": 5, "r²SCAN": 4}, "growth_of_its_distance_from_the_conduction_band_meV_per_GPa": {"HSE06": 0, "DD-r²SCAN": 1, "r²SCAN": 1}}], "agreement_of_the_methods": "Each of the defect's volumes and slopes has 3 methods. Of the 20 that aren't close to zero, they agree on every sign, and their range is a median 3% of the largest size. They agree on the order of the charges' volumes.", "series_in_HSE06": {"hydrostatic_pressure": {"volume_change_%": [-1.5, 0.0, 1.5], "pressure_GPa": [7.27, 0.0, -6.85], "band_gap_eV": [5.365, 5.327, 5.29], "charge_+1": {"change_in_formation_energy_meV": [559, 0, -551], "the_same_at_the_conduction_band_meV": [597, 0, -588], "mean_distance_from_Sc_to_its_4_nearest_C_Å": [1.904, 1.913, 1.922]}, "charge_0": {"change_in_formation_energy_meV": [570, 0, -561], "mean_distance_from_Sc_to_its_4_nearest_C_Å": [1.895, 1.903, 1.911]}, "charge_-1": {"change_in_formation_energy_meV": [606, 0, -596], "mean_distance_from_Sc_to_its_4_nearest_C_Å": [1.882, 1.89, 1.899]}, "(+1/0)_above_the_valence_band_eV": [0.794, 0.783, 0.773], "(0/-1)_above_the_valence_band_eV": [2.085, 2.049, 2.014]}, "biaxial_strain_on_(0 0 1)_unless_another_is_named": {"strain_%": [-2.0, -1.0, 0.0, 1.0, 2.0], "stress_GPa": [-26.75, -12.89, 0.0, 11.97, 23.08], "volume_change_per_unit_strain": 1.76, "band_gap_eV": [5.068, 5.2, 5.327, 4.951, 4.59], "rise_of_the_valence_top_beyond_its_mean_slope_meV": [146, 69, 0, 130, 254], "what_spin–orbit_coupling_would_add_to_that_rise_meV": [0, 0, 0, -5, -5], "charge_+1": {"plane": ["(0 0 1)", "(0 0 1)", null, "(1 0 0)", "(1 0 0)"], "change_in_formation_energy_meV": [1351, 684, 0, -578, -1174], "the_same_at_the_conduction_band_meV": [1092, 557, 0, -954, -1911], "mean_distance_from_Sc_to_its_4_nearest_C_Å": [1.889, 1.901, 1.913, 1.923, 1.932]}, "charge_0": {"plane": ["(0 0 1)", "(0 0 1)", null, "(0 1 0)", "(0 1 0)"], "change_in_formation_energy_meV": [1252, 634, 0, -713, -1439], "mean_distance_from_Sc_to_its_4_nearest_C_Å": [1.883, 1.893, 1.903, 1.911, 1.921]}, "charge_-1": {"change_in_formation_energy_meV": [1233, 628, 0, -840, -1686], "mean_distance_from_Sc_to_its_4_nearest_C_Å": [1.871, 1.881, 1.89, 1.9, 1.91]}, "(+1/0)_above_the_valence_band_eV": [0.685, 0.733, 0.783, 0.648, 0.518], "(0/-1)_above_the_valence_band_eV": [2.03, 2.043, 2.049, 1.922, 1.802]}, "uniaxial_stress_along_[1 1 0]_unless_another_is_named": {"strain_%": [-1.0, 0.0, 1.0], "stress_GPa": [-12.67, 0.0, 11.93], "volume_change_per_unit_strain": 0.87, "band_gap_eV": [5.246, 5.327, 5.129], "rise_of_the_valence_top_beyond_its_mean_slope_meV": [52, 0, 63], "what_spin–orbit_coupling_would_add_to_that_rise_meV": [-4, 0, -4], "charge_+1": {"direction": ["[0 1 1]", null, "[0 1 -1]"], "change_in_formation_energy_meV": [249, 0, -426], "the_same_at_the_conduction_band_meV": [168, 0, -624], "mean_distance_from_Sc_to_its_4_nearest_C_Å": [1.908, 1.913, 1.918]}, "charge_0": {"direction": ["[1 0 -1]", null, "[1 0 1]"], "change_in_formation_energy_meV": [204, 0, -486], "mean_distance_from_Sc_to_its_4_nearest_C_Å": [1.9, 1.903, 1.909]}, "charge_-1": {"change_in_formation_energy_meV": [268, 0, -434], "mean_distance_from_Sc_to_its_4_nearest_C_Å": [1.886, 1.89, 1.896]}, "(+1/0)_above_the_valence_band_eV": [0.738, 0.783, 0.723], "(0/-1)_above_the_valence_band_eV": [2.114, 2.049, 2.101]}}, "run_times": ["r²SCAN relaxation and search for lower states of the perfect supercell, in the DFT code (256 atoms): 114 s on 8 vCPUs (AMD EPYC).", "r²SCAN relaxation, in the DFT code, 2 runs (256 atoms): 126 to 155 s each on 8 vCPUs (AMD EPYC, AMD EPYC 9755).", "HSE06 relaxation and search for lower states of the perfect supercell, in the DFT code (256 atoms): 571 s on 8 vCPUs (AMD EPYC).", "HSE06 relaxation, in the DFT code, 2 runs (256 atoms): 23 to 31 s each on one H100.", "HSE06 relaxation and search for lower states, in the DFT code, 3 runs (256 atoms): 34 to 37 s each on one H100.", "HSE06 relaxations and searches for lower states under strain of the perfect supercell, in the DFT code, 5 runs (256 atoms): 37 to 60 s each on one H200.", "HSE06 relaxations and searches for lower states under strain of the perfect supercell, in the DFT code, 4 runs (256 atoms): 32 to 60 s each on one H100.", "HSE06 relaxations and searches for lower states under strain, in the DFT code, 3 runs (256 atoms): 130 to 268 s each on one H100.", "DD-r²SCAN relaxation and search for lower states of the perfect supercell, in the DFT code (256 atoms): 37 s on one H200.", "DD-r²SCAN relaxation and search for lower states, in the DFT code, 3 runs (256 atoms): 43 to 48 s each on one H100.", "r²SCAN relaxation and search for lower states, in the DFT code, 3 runs (256 atoms): 169 to 861 s each on 8 vCPUs (AMD EPYC, Intel Xeon)."]}